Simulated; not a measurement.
{"film": "amorphous InGaZnO₄", "defect": "one added Cl", "series": "Added Cl atoms in amorphous InGaZnO₄, from site to site", "method": "Plane-wave PAW DFT in our DFT code, at the one k-point (¼, ¼, ¼) and at the film's own fixed lattice. r²SCAN found the structures, with the middle of a smooth cutoff at 330 eV in the searches and then at 540 eV. HSE06, DD-PBE0 and HISS are single points at those structures, at 510 eV. DD-PBE0 has 1/ε∞ = 0.276 of exact exchange, by the film's calculated ε∞, and HISS is a double range-separated hybrid. An even number of electrons was relaxed without spin, and then tested for a lower magnetic state in r²SCAN, but not in the hybrids. \"HSE06, relaxed\" is no single point, but has each structure converged again in HSE06. At each charge DFT relaxed starting structures about the site. Where a first round of those gave a form of the wanted sort, with an even number of electrons, a learned potential proposed more. The lowest form of that sort was taken, which needn't be the lowest in the cell. Where hops were searched, it then settled, step by step, into any lower minimum that it reaches with its charge kept, either over less than 0.2 eV or, if that minimum is no hop away, by a way no higher than its lowest hop. The film wasn't annealed about it. Only the ion Cl⁻ was searched, between the film's atoms or in the place of an O that it pushes out. The first starts lay within about 3.5 Å of the chosen O, and were followed wherever they relaxed to. A hop moves the defect by over 1.5 Å, or changes which anions are bonded to each other. It keeps its charge all the way, and in r²SCAN has a barrier back of at least 0.15 eV. Ways on which the charge leaves for a band weren't aimed at, and don't count. A move of under 2.5 Å counts only if the ion both loses a metal and gains one. Changing places with an O was hardly searched. A hop may only cross the void that it's in, and leaving that can take several times as much, so the lowest doesn't show how mobile it is. A hop's barrier is r²SCAN's highest saddle over the start, with no zero-point energy or correction for images. Where it has several, those within 0.1 eV of that one were tested too, and some lower ones, as where its prefactor is large. Its rate adds the waiting time over any of them that lengthens the wait by a quarter or more in some method. An untested one may still be the slowest. A rate is along that one way, and counts no time in any minimum but the start. A hop's end may fall further. A single hop may be undone, so these aren't the activation energies of diffusion. Climbing-image nudged elastic bands (NEBs) ran towards the likeliest neighbouring minima. A saddle was sought at each hump, and any that converged was relaxed down both sides, until saddles, or NEBs with no hump, joined the two ends, or a few rounds had run. The lowest hops found are given, with each sort of end in turn. Rates are from harmonic transition-state theory with quantum modes and no thermal expansion, times Skodje and Truhlar's tunnelling factor for a parabolic barrier. A prefactor is one saddle's rate divided by exp(−barrier/kT), so it includes the zero-point energy, which the barrier leaves out. Every method's rate has r²SCAN's prefactor, in which any other mode within 15 cm⁻¹ of zero counts as 15. The modes are the whole cell's, at the lower cutoff. Structures and charges are r²SCAN's. A way that was still unjoined after a few rounds of NEBs was dropped, unless those put it under every joined hop, in which case more were run. In, Ga and Zn count as bonded to O, F or N within 2.65, 2.35 and 2.5 Å, and to Cl within 0.35 more. Two anions are bonded within 2.1 Å, or 2.3 with Cl. A metal's count of O leaves out an added O₂. Its bond to O is broken or made if it passes that length by 0.15 Å on both sides.", "film's_making": "The film is modelled by 8 cubic, periodic and stoichiometric cells of 168 atoms, with no surface and no hydrogen of their own. A learned potential cooled each from a melt, at 10 K/ps from 1,900 to 700 K, at no pressure. r²SCAN relaxed the cells to zero pressure, though a cube keeps a shear stress of about 1 GPa, and aged them: it put a vacancy (neutral, and +2) or a proton at each O, or a hydride beside each metal atom, relaxed, undid that and relaxed again, and kept any form that was over 0.04 eV lower with no O–O or metal–metal bond. A wider search can still find lower ones. A sputtered or ALD film isn't made so, and its structure may differ.", "known_errors": "At 14 sites of seven such defects in two compositions, r²SCAN's search was repeated with about twice the starts and paths. Two, of F and Cl in an O's place, found lower starts and hadn't ended. Of the others' 14 lowest barriers, eight stayed within 0.05 eV, and six fell, by 3 to 23%, so a lower hop is often missed. Converged again in cells four times as large, in r²SCAN at the lower cutoff, 13 barriers moved by 0.06 eV (root mean square; 4% of their mean), and one of them by about 20%. Another, which moves 26 atoms, didn't converge there. At the same structures, 94 r²SCAN barriers, none of them O₂'s, differed in VASP by 0.05 eV (root mean square; 4% of their mean), and the oxide ion's by 9%. Against the RPA at the same structures, 131 barriers of F, Cl, N₂ and the oxide ion differed by 8% in r²SCAN, 4% in HSE06, 5% in DD-PBE0 and 14% in HISS (root mean squares, over their mean of 1.3 eV). These defects' prefactors weren't tested, and nor was the harmonic approximation.", "lab_check": "We know of no measured barrier or rate that is surely this defect's, so these values are unchecked.", "cell": {"atoms": "In24 Ga24 Zn24 O96", "side_Å": 12.92, "film's_density_g/cm³": 5.84}, "site": "cell 8, site 155, an O that was chosen at random, apart from its cell's others, though its defect then led to a lower form of the cell", "charges": [{"charge": "−1", "start": {"it_is": "a chloride ion", "its_anions": [{"atom": "Cl", "its_metals_(and_how_many_O_each_has)": "In at 2.51 Å (5 O), Zn at 2.65 Å (4 O), Zn at 2.67 Å (4 O), In at 2.77 Å (5 O)", "Bader_charge_e": -0.68}]}, "search": "42 relaxations at neighbouring places, 36 NEBs and 26 saddles, some of which may be the same", "hops": [{"hop": "Cl moves to another place", "its_move_Å": 2.1, "its_metals": {"kept": "In2", "lost": "Zn2", "gained": "In2"}, "saddles_on_the_way": 3, "at_the_highest": "a rearrangement on the way", "film's_change": {"furthest_move": "Cl by 2.10 Å", "move_over_0.5_Å": "1 Cl, 6 O, 1 In, 1 Ga and 2 Zn", "bonds_broken": "5 In–O, 1 Ga–O and 2 Zn–O", "bonds_made": "2 In–O, 2 Ga–O and 5 Zn–O"}, "saddle": {"its_unstable_mode_moves_most": "In", "its_anions": [{"atom": "Cl", "its_metals_(and_how_many_O_each_has)": "In at 2.41 Å (3 O), In at 2.50 Å (5 O)", "Bader_charge_e": -0.65}], "moving_O's_metals": "Ga at 1.95 Å (5 O), Zn at 2.09 Å (5 O), In at 2.19 Å (5 O)", "atoms_within_3.5_Å_of_the_moving_O_xyz": "O 0.00 0.00 0.00; Ga -1.93 -0.30 0.00; Zn 0.39 -1.92 0.74; In 1.84 -0.25 -1.15; O -1.50 -2.17 0.09; In 0.62 1.75 2.03; O 2.63 -1.02 0.67; O -2.54 1.51 -0.08; Cl -0.36 -0.21 3.02; O 2.11 2.13 0.57; O 1.76 1.56 -2.21; In -0.15 1.51 -2.87; O -2.81 -0.36 1.69; O -0.32 3.12 -1.13; O 1.04 -1.52 -2.78; O -2.03 0.82 -2.66; O 1.57 -3.07 -0.46", "imaginary_wavenumber_cm⁻¹": 79}, "end": {"it_is": "a chloride ion", "its_anions": [{"atom": "Cl", "its_metals_(and_how_many_O_each_has)": "In at 2.59 Å (4 O), In at 2.63 Å (5 O), In at 2.81 Å (5 O), In at 2.96 Å (5 O)", "Bader_charge_e": -0.68}]}, "end_over_the_start_eV": {"r²SCAN": 1.17, "HSE06": 1.14, "DD-PBE0": 1.15, "HISS": 1.23}, "barrier_eV": {"r²SCAN": 1.41, "HSE06": 1.5, "DD-PBE0": 1.54, "HISS": 1.77, "HSE06, relaxed": 1.5}, "barrier's_range_across_methods": {"eV": 0.36, "percent_of_their_mean": 23}, "zero-point_change_eV": -0.09, "rates": {"100 °C": {"prefactor_THz": 870.0, "log10_of_the_rate_per_second": {"r²SCAN": -4.1, "HSE06": -5.3, "DD-PBE0": -5.9, "HISS": -8.9, "HSE06, relaxed": -5.3}, "range_in_decades": 4.8}, "250 °C": {"prefactor_THz": 660.0, "log10_of_the_rate_per_second": {"r²SCAN": 1.3, "HSE06": 0.4, "DD-PBE0": 0.0, "HISS": -2.2, "HSE06, relaxed": 0.4}, "range_in_decades": 3.5}, "400 °C": {"prefactor_THz": 590.0, "log10_of_the_rate_per_second": {"r²SCAN": 4.2, "HSE06": 3.5, "DD-PBE0": 3.2, "HISS": 1.5, "HSE06, relaxed": 3.6}, "range_in_decades": 2.7}}, "notes": ["At the end, relaxing in HSE06 led to another structure, with a move of 0.9 Å, so that has no value."]}, {"hop": "Cl moves to another place", "its_move_Å": 2.03, "its_metals": {"kept": "InZn", "lost": "InZn", "gained": "In"}, "saddles_on_the_way": 4, "at_the_highest": "a rearrangement on the way", "film's_change": {"furthest_move": "O by 2.57 Å", "move_over_0.5_Å": "13 O, 1 Cl, 1 In and 1 Zn", "bonds_broken": "7 In–O, 1 Ga–O and 1 Zn–O", "bonds_made": "7 In–O, 3 Ga–O and 3 Zn–O"}, "saddle": {"its_unstable_mode_moves_most": "O", "its_anions": [{"atom": "Cl", "its_metals_(and_how_many_O_each_has)": "Zn at 2.45 Å (3 O), In at 2.51 Å (5 O), In at 2.76 Å (5 O)", "Bader_charge_e": -0.67}], "moving_O's_metals": "Zn at 1.90 Å (4 O), In at 2.03 Å (5 O), In at 2.07 Å (6 O)", "atoms_within_3.5_Å_of_the_moving_O_xyz": "O 0.00 0.00 0.00; Zn 1.59 -0.48 -0.93; In -0.60 1.76 -0.82; In -0.63 -1.88 0.61; O 1.36 1.56 -1.57; O 1.56 -1.99 0.59; O -0.38 -0.63 2.50; O -1.45 1.95 1.26; Cl -0.57 -0.15 -2.81; In 1.20 0.70 2.63; O -2.67 -1.33 1.04; In -2.24 0.39 2.50; O -1.56 -2.91 -1.05", "imaginary_wavenumber_cm⁻¹": 66}, "end": {"it_is": "a chloride ion", "its_anions": [{"atom": "Cl", "its_metals_(and_how_many_O_each_has)": "In at 2.51 Å (4 O), In at 2.67 Å (5 O), Zn at 2.68 Å (4 O)", "Bader_charge_e": -0.67}]}, "end_over_the_start_eV": {"r²SCAN": 0.9, "HSE06": 0.89, "DD-PBE0": 0.91, "HISS": 1.08, "HSE06, relaxed": 0.88}, "barrier_eV": {"r²SCAN": 1.55, "HSE06": 1.57, "DD-PBE0": 1.59, "HISS": 1.68, "HSE06, relaxed": 1.57}, "barrier's_range_across_methods": {"eV": 0.14, "percent_of_their_mean": 9}, "zero-point_change_eV": -0.02, "rates": {"100 °C": {"prefactor_THz": 31.0, "log10_of_the_rate_per_second": {"r²SCAN": -7.4, "HSE06": -7.7, "DD-PBE0": -8.0, "HISS": -9.3, "HSE06, relaxed": -7.7}, "range_in_decades": 1.9}, "250 °C": {"prefactor_THz": 31.0, "log10_of_the_rate_per_second": {"r²SCAN": -1.4, "HSE06": -1.6, "DD-PBE0": -1.8, "HISS": -2.7, "HSE06, relaxed": -1.6}, "range_in_decades": 1.3}, "400 °C": {"prefactor_THz": 31.0, "log10_of_the_rate_per_second": {"r²SCAN": 1.9, "HSE06": 1.7, "DD-PBE0": 1.6, "HISS": 0.9, "HSE06, relaxed": 1.7}, "range_in_decades": 1.0}}, "notes": ["Much of the cell rearranges on the way, so its barrier and prefactor may depend strongly on the cell's size."]}], "barriers_of_the_other_hops_that_were_found,_in_r²SCAN_at_the_lower_cutoff_eV": [2.45], "notes": ["While its hops were searched, it settled 0.10 eV under the first search's lowest form, in r²SCAN, and they start from there.", "r²SCAN's search also met a minimum 0.38 eV under the start, with the defect 3.5 Å away and 11 of the atoms moved by over 0.5 Å."]}], "note_on_the_runs": "A run of rough relaxations has up to four, with the time of all and the steps of the longest.", "run_times": ["rough r²SCAN relaxations of a search, in our DFT code, 24 runs (169 atoms): 84 to 1,857 s each on 4 vCPUs (AMD EPYC, Intel Xeon).", "rough r²SCAN bands, with their saddles and descents, in our DFT code, 88 runs (169 atoms): 257 to 8,809 s each on 4 vCPUs (AMD EPYC, Intel Xeon).", "r²SCAN saddle search and single point, in our DFT code, 2 runs (169 atoms): 202 to 380 s each on 8 vCPUs (AMD EPYC, Intel Xeon).", "single points in HSE06, DD-PBE0, HISS, with the search for lower states, in our DFT code, 4 runs (169 atoms): 43 to 59 s each on one H100.", "HSE06 saddle search and single point, in our DFT code, 2 runs (169 atoms): 34 to 35 s each on one H100.", "r²SCAN relaxation and single point, in our DFT code, 2 runs (169 atoms): 167 to 202 s each on 8 vCPUs (AMD EPYC).", "HSE06 relaxation and single point, in our DFT code, 2 runs (169 atoms): 35 to 38 s each on one H100.", "the whole cell's rough r²SCAN force constants, by finite differences, in our DFT code, 3 runs (169 atoms): 185 to 287 s each on one H100."]}